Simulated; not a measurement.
{"formula": "Zr2Mn", "space_group": "C2/m", "property": "orbital make-up of the electronic states", "method": {"name": "r²SCAN, with Löwdin's projections of the states", "program": "our DFT code", "known_error": "In our tests on 61 crystals, our DFT code and VASP agreed within 0.05 eV on a centre and 1 point on a share nine times in ten, but another choice of orbitals often changes a share by 10 to 60% of itself, and typically moves a centre by 0.1 eV, or by 0.3 for an early metal's d and 0.7 for a metal's p."}, "notes": ["Our DFT code projects the states on free atoms' orbitals, made orthogonal by Löwdin's method, and our own script averages over energy, so counts and shares are approximate.", "A shell's centre is the mean energy of the middle 80% of its filled states, over all its element's atoms, and its marks are the means around their 10% and 90% points. Its count includes its share of the bonds, so a formally empty shell has one too.", "Energies are from the Fermi level, and states are counted down to −12 eV, or −17 for Zr 4d. A shell may have gaps between its marks, so its centre is a mean and needn't be a level. Weight in a distant band can pull a mark far out, and the centre too.", "Densities of states are of both spins, and are converged to about 5%, except beside narrow peaks and in dips. Those at the Fermi level are averaged over about 0.1 eV, so beside a steep edge they take in its tail.", "The rest of the states lies in shells that aren't named, such as most elements' outer s, or in no orbital, as between the atoms. Most metals' empty p shells aren't projected on, so their neighbours' counts and shares take in part of that weight.", "The remaining notes are on the crystal's structure and ground state.", "r²SCAN can give a metal moments that are too large, or that the real one lacks, and can choose the wrong order.", "r²SCAN's large moments on Mn made several metals' volumes over 5% too large in our tests."], "caution": "The crystal's structure or ground state is in some doubt; see the notes after the results.", "values": {"filled_shells": {"Zr 4d": {"electrons_per_atom": 3.2, "centre_eV": -1.59, "lower_mark_eV": -3.4, "upper_mark_eV": -0.4}, "Mn 3d": {"electrons_per_atom": 5.6, "centre_eV": -2.94, "lower_mark_eV": -3.8, "upper_mark_eV": -1.2}}, "states_at_the_fermi_level_per_eV_per_atom": 0.92, "mean_states_per_eV_per_atom_in_ranges_from_the_fermi_level": {"−1.5 to 0 eV": 1.02, "−0.3 to 0 eV": 0.82, "0 to 0.3 eV": 1.08, "0 to 1.5 eV": 1.3}, "shares_at_the_fermi_level_percent": {"Zr 4d": 67, "Mn 3d": 17, "the rest": 16}, "states_at_the_fermi_level_per_eV_per_atom_of_its_element": {"Zr 4d": 0.92, "Mn 3d": 0.47}}, "structure": {"cell": {"a": 11.124, "b": 3.19, "c": 8.223, "beta": 121.85}, "sites": [["Zr", "4i", 0.0943, 0, 0.3559], ["Zr", "4i", 0.3527, 0, 0.9521], ["Mn", "4i", 0.3682, 0, 0.3342]], "relaxed_in": "r²SCAN", "starting_structure": "a guess, made by putting other elements into a known structure and scaling its cell"}, "ground_state": {"method": "r²SCAN", "program": "our DFT code", "energy_above_hull_meV_per_atom": 77, "magnetic_order": "antiferromagnetic"}, "notes_on_the_results": {"notes": ["Within 1.5 eV of the Fermi level the density of states, per eV and atom and averaged over about 0.1 eV, is highest (1.71) at +1.10 eV. Within 1.5 eV of the Fermi level it is lowest (0.82) at −0.25 eV.", "The remaining notes are on the crystal's structure and ground state.", "Another structure of this formula, one built by analogy in space group Fd-3m, lies 24 meV per atom below the crystal."]}, "run_times": {"this_property": ["Our DFT code, r²SCAN single point with density of states (12 atoms, 220 k-points, 1,323-point k-mesh for the density of states, spin-polarised): 40 s on 16 vCPUs (AMD EPYC)."]}}